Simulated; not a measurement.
{"reaction": "ZrH2F2 + H2 → ZrH3F + HF", "what": "Hydrogenolysis in the gas: one H of H2 takes the place of F on Zr, and that leaves with the other.", "about": "One reaction of two uncharged molecules in the gas. The first is a precursor for atomic layer or chemical vapour deposition, a fragment of one or the product of its earlier exchanges, and the other a co-reactant, etchant, by-product or radical that it may meet. Such reactions run where doses overlap, and are only analogues of those on a surface. The reaction was listed by rule, so the same pair may react faster in another way, and its molecules may never have been made. Each is taken as a monomer, though some, such as BH3 and many of Al's, dimerise. Formulas show which atoms are joined, and no multiple bonds.", "method": {"program": "PySCF 2.15.1, in Gaussian basis sets with density fitting. Elements beyond Kr have scalar-relativistic core potentials, and lighter ones no relativity.", "search": "The learned potential OrbMol-v2 searched each molecule's shapes, conformers and spins. It sought the path from random guesses with the bonds half made, and by drawing the free molecules together, and followed each saddle down on both sides. Isomers of one complex are taken to interconvert freely.", "structures": "The lowest few forms of each molecule and the lowest path's saddles were relaxed in ωB97X-D3(BJ), in def2-TZVP with def2-SVP on C and H. So were that path's intermediates, and the reactants' complex and the deepest one where the potential binds them by over 34 kJ/mol, in one whole spin. That functional also gave the harmonic vibrations (by finite differences), the dipoles, the Mayer bond orders and the Hirshfeld charges, whose free atoms are spherical, spin-restricted Hartree–Fock ones.", "energies": "Single points on those structures in def2-TZVPD, with no counterpoise correction. ωB97M-V is the main method, and each molecule has the spin that is lowest in it. Open shells are unrestricted, and so is a singlet saddle, pair's complex or molecule with a partly filled d shell, where ωB97X-D3(BJ) finds that lower. Those states were tested for stability only in that functional, from which the others start. The d⁰ molecules of Cr, Ru and Os were tested too, unless a doubt says otherwise, but are taken as open shells only where all four functionals prefer that by 8 kJ/mol or more, since exact exchange favours it. Other singlet molecules are restricted and untested. r²SCAN has no exact exchange, and usually puts barriers too low. Spin–orbit coupling is left out, but for the levels of free O, OH and halogen atoms, which are from separate first-order PBE0 runs in our DFT code.", "CCSD(T)": "On restricted Hartree–Fock orbitals with a frozen core, in def2-TZVPP, plus MP2's change on going to def2-QZVPP. It isn't extrapolated to a complete basis. Transition metals' outer s and p shells, and the d shells of Ga to Br and In to I, are correlated in these valence bases with no counterpoise correction, which overbinds their saddles and complexes (by up to 26 kJ/mol, or 39%, in a few tests in MP2).", "thermal_terms": "Ideal gases at 1 bar, of rigid rotors with unscaled harmonic vibrations, each in one conformer. The entropy of modes under about 100 cm⁻¹ is damped by Grimme's formula. All the methods share these terms.", "rates": "Transition-state theory from the free reactants over each saddle, with Eckart's tunnelling. That is in series with their meeting, as hard spheres 5 Å across, and with the products' parting, by detailed balance with such a meeting (or for a single product, with its falling apart at kT/h). They're forward rates, in the limit of high pressure, with any complex in a steady state. An error of 10 kJ/mol changes one eightfold at 300 °C. The shared entropies' error can be tenfold too, and isn't in the spread."}, "known_errors": ["Against measurements on small molecules, ωB97M-V missed three of our five marks. Its reaction enthalpies are off by 7 kJ/mol on average (8%) in 27 cases with no transition metal, which passed, and by 20 (24%) in 14 with one, which missed. Its 16 rates of abstraction are off threefold on average, which passed. Its 12 other rates are off twentyfold, and their changes between like cases by 106%, which missed. The worst are its only two of transition metals: Ti(NMe2)4 with NH3 is ten million times too slow, for no known reason, and Fe(CO)4 with H2, which changes spin, 20,000 times too fast. Its 20 activation energies are off by 7 kJ/mol (42%), which missed. In that order CCSD(T), which lacks that Ti case, is off by 6%, 16%, elevenfold, eightfold and 21%. Four more cases have no calculated rate. Nearly all the rates are of silanes and germanes, and none is of Mo, W, Ru, Rh or Ir, nor of an exchange between centres, a silylation, an addition to an oxo or a transfer of O.", "In 47 random cases with a rate, most of them small, a separate search from other random starts gave one over ten times higher in 1 (2%), by 300,000 times, and over ten times lower in 2.", "DFT refines only the potential's lowest saddle for a stage, unless that fails. "], "molecules": {"ZrH2F2": {"spin": "singlet", "reacting_bonds": ["Zr–F 1.89 Å, order 0.96"], "charges_e": ["Zr +0.87"], "dipole_D": 0.33, "symmetry_number": 2}, "H2": {"spin": "singlet", "reacting_bonds": ["H–H 0.76 Å, order 1.00"], "dipole_D": 0.0, "symmetry_number": 2}, "ZrH3F": {"spin": "singlet", "reacting_bonds": ["Zr–H 1.85 Å, order 0.96"], "charges_e": ["Zr +0.79"], "dipole_D": 0.6, "symmetry_number": 3}, "HF": {"spin": "singlet", "reacting_bonds": ["H–F 0.93 Å, order 0.97"], "dipole_D": 1.9, "symmetry_number": 1}}, "reaction_enthalpy_at_298_K_kJ_mol": {"ωB97M-V": 229.6, "PW6B95-D3(BJ)": 231.6, "PBE0-D3(BJ)": 225.4, "r²SCAN-D4": 242.8, "CCSD(T)": 231.5, "range": "17.4 kJ/mol, 7% of their mean size", "signs": "agree"}, "of_which_zero_point_kJ_mol": 6.9, "reaction_entropy_at_298_K_J_mol_K": 16.7, "ωB97M-V_reaction_free_energy_at_1_bar_kJ_mol": {"100 °C": 223.3, "200 °C": 221.9, "300 °C": 220.5, "400 °C": 219.2}, "paths": [{"whole_spin": "singlet", "tries": 64, "path": "The lowest found. A lower one may exist.", "stages": [{"no_barrier": "On the potential the free products can fall together into the reactants' complex with no barrier. ωB97X-D3(BJ) single points at 20 places on that approach, from +0 to -248 kJ/mol over those molecules in their lowest spins, show none over 4 kJ/mol, though one between two of them wouldn't show, and that functional and basis tend to bind more than ωB97M-V does."}]}], "rates": {"no_saddle": "The methods enter only by the reaction's free energy, so their agreement says nothing of the rate's error.", "°C": [100, 200, 300, 400], "log10_rate_constant_cm3_per_molecule_and_s": {"ωB97M-V": [-40.5, -33.7, -29.3, -26.2], "PW6B95-D3(BJ)": [-40.8, -33.9, -29.5, -26.3], "PBE0-D3(BJ)": [-40.0, -33.3, -28.9, -25.8], "r²SCAN-D4": [-42.4, -35.2, -30.5, -27.2], "CCSD(T)": [-40.8, -33.9, -29.4, -26.3], "range": [2.4, 1.9, 1.6, 1.4]}, "ωB97M-V_log10_chance_per_collision": [-31.7, -25.0, -20.6, -17.5], "ωB97M-V_limited_at_300_°C_by": "the products' parting, so this is only a ceiling, and the need to line up can make the real rate far lower"}, "run_times": ["search over shapes, conformers and spins, with the learned potential OrbMol-v2, 4 runs (2 to 5 atoms): 11 to 17 s each on 4 vCPUs (AMD EPYC, Intel Xeon).", "ωB97X-D3(BJ) relaxations and vibrations, and single points in four functionals, in PySCF, 4 runs (2 to 5 atoms): 8 to 67 s each on 4 vCPUs (AMD EPYC).", "search for a reaction's path, with the learned potential OrbMol-v2 (7 atoms): 161 s on 16 vCPUs (AMD EPYC).", "ωB97X-D3(BJ) single points along a path, in PySCF (7 atoms): 59 s on 4 vCPUs (AMD EPYC).", "CCSD(T) in a triple-zeta basis, and MP2 in that and a quadruple-zeta one, in PySCF, 4 runs (2 to 5 atoms): 4 to 118 s each on 4 vCPUs (AMD EPYC)."]}